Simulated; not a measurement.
{"formula": "Fr2PdTe2", "space_group": "Immm", "property": "Bader charges", "method": {"name": "r²SCAN+rVV10, with Bader's analysis of the density", "program": "our DFT code", "known_error": "In our tests on over 100 crystals, our DFT code's and VASP's mean charges of an element differed by 0.01 e in the median, and by about 0.3 e at most, in perchlorates, where our DFT code's match a calculation with all the electrons."}, "notes": ["A Bader charge is not an oxidation state: in a salt it's usually smaller, and in an alloy it also counts how the atoms share the space.", "Our own script averages the atoms' charges, and gives any maximum of the density on a bond between two like atoms of a non-metal or metalloid to those atoms.", "The values leave out spin–orbit coupling.", "The remaining notes are on the crystal's structure and ground state.", "Nearly all the compounds of Fr from which the hull is built are copies of like elements' compounds, so a missing competing phase is likelier than usual.", "Without spin–orbit coupling, a narrow gap in r²SCAN+rVV10 of a compound of Sb, Te, Hg or Tl can be too wide as well as too narrow."], "structure": {"cell": {"a": 4.092, "b": 8.4, "c": 11.405}, "sites": [["Fr", "4i", 0, 0, 0.3044], ["Pd", "2b", 0, 0.5, 0.5], ["Te", "4g", 0, 0.2044, 0]], "relaxed_in": "r²SCAN+rVV10", "starting_structure": "a guess, made by putting other elements into another crystal's structure, with its cell estimated from like compounds, by learned potentials and a fit to DFT's volumes"}, "values": {"mean_charges_e": {"Fr": 0.74, "Pd": -0.22, "Te": -0.63}, "mean_basin_volumes_Å3": {"Fr": 43.1, "Pd": 25.2, "Te": 42.3}}, "ground_state": {"method": "r²SCAN+rVV10", "program": "our DFT code", "energy_above_hull_meV_per_atom": 0, "magnetic_order": "none"}, "run_times": {"this_property": ["Our DFT code, r²SCAN+rVV10 single point with Bader charges (5 atoms, 288 k-points): 69 s on 4 vCPUs (Intel Xeon)."]}}